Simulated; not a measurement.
{"series": "Single impacts of Ar at 25 eV on Si(100), along the normal, aimed at a point 0.1 Å from the highest atom of the first element in the host's formula", "what_changes": "the surface's ending or coverage, and with it the atoms at the aim", "about": "These values are gathered from the members' own records, and the series may have further members that aren't given here. A pair of members is compared in the methods that have both. The methods disagree on it if two put it in opposite orders, each by more than any stated margin, and it's otherwise too close to tell if one is within that margin. Signs are counted likewise. A percentage is null where the mean size is within the margin. Agreement between methods doesn't show that they're right.", "quantities": [{"quantity": "the share of its energy that the projectile takes away, in %", "methods_and_checks": ["Each value is from one trajectory of a neutral atom into a slab at rest, by Born–Oppenheimer dynamics in VASP in the functional that is named. It hasn't been checked against measurements. The periodic cells are small, which can change what leaves and the damage. Such cells were tested against much larger ones with Ar, on a learned potential. Where either cell lost an atom off its top, both lost as many in about 70%. The counts of broken bonds differed by 28% of their mean. Bonds are judged by distance."], "members": [{"member": "Si(100)-(2×1), with one Br on each dimer atom", "note": "In r²SCAN: The Ar is reflected, and keeps 4.70 eV (18.8% of its energy). Nothing else leaves within 570 fs. Once relaxed, atoms of the slab that have moved by over 1 Å: 3 Si and 2 Br (the deepest began level with the host's top). The furthest move is 5.02 Å. Bonds between its remaining atoms that are broken: 3 Si–Si and 1 Si–Br. New ones: 3 Si–Br and 1 Si–Si (2.35 to 2.48 Å).", "r²SCAN": 18.8}, {"member": "Si(100)-(2×1), with one Cl on each dimer atom", "note": "In r²SCAN: The Ar is reflected, and keeps 0.42 eV (1.7% of its energy). Nothing else leaves within 449 fs. Once relaxed, atoms of the slab that have moved by over 1 Å: 2 Cl (the deepest began 1.9 Å above the host's top), of which 2 took a like atom's place. The furthest move is 3.89 Å. Bonds between its remaining atoms that are broken: 2 Si–Cl. New ones: 2 Si–Cl (2.06 Å). That is only a rearrangement, within 0.2 eV of the untouched slab's energy. Its own record lists a doubt.", "r²SCAN": 1.7}, {"member": "Si(100)-(2×1), with one F on each dimer atom", "note": "In r²SCAN: The Ar is reflected, and keeps 0.75 eV (3.0% of its energy). Nothing else leaves within 451 fs. Once relaxed, atoms of the slab that have moved by over 1 Å: 1 F (it began 1.5 Å above the host's top). The furthest move is 7.69 Å. Bonds between its remaining atoms that are broken: 1 Si–F and 1 Si–Si. New ones: 2 Si–F (1.76 Å).", "r²SCAN": 3.0}, {"member": "Si(100)-(2×1), with one H on each dimer atom", "note": "In r²SCAN: The Ar is reflected, and keeps 0.55 eV (2.2% of its energy). Nothing else leaves within 584 fs. Once relaxed, atoms of the slab that have moved by over 1 Å: 1 Si and 1 H (the deepest began 1.2 Å beneath the host's top). The furthest move is 4.45 Å. Bonds between its remaining atoms that are broken: 2 Si–Si and 1 Si–H. New ones: 2 Si–H and 1 Si–Si (1.62 to 2.43 Å). Its own record lists a doubt.", "r²SCAN": 2.2}, {"member": "Si(100)-(2×1), with one NH₂ and one H on each dimer, and every NH₂ on the same side of the row", "note": "In r²SCAN: The Ar is reflected, and keeps 0.59 eV (2.3% of its energy). Nothing else leaves within 330 fs. The impact reaches the slab's back, so the slab wasn't relaxed. Its own record lists a doubt.", "r²SCAN": 2.3}, {"member": "Si(100)-(2×1), with one OH and one H on each dimer, and every OH on the same side of the row", "note": "In r²SCAN: The Ar is reflected, and keeps 0.73 eV (2.9% of its energy). Nothing else leaves within 403 fs. Once relaxed, atoms of the slab that have moved by over 1 Å: 1 O and 2 H (the deepest began 1.4 Å above the host's top). The furthest move is 9.28 Å. Bonds between its remaining atoms that are broken: 2 Si–Si, 1 Si–O, 1 Si–H and 1 O–H. New ones: 3 Si–H and 2 Si–O (1.50 to 1.64 Å). Its own record lists a doubt.", "r²SCAN": 2.9}, {"member": "bare Si(100), with buckled dimers (p(2×2))", "note": "In r²SCAN: The Ar is reflected, and keeps 0.88 eV (3.5% of its energy). Nothing else leaves within 443 fs. Once relaxed, atoms of the slab that have moved by over 1 Å: 4 Si (the deepest began 4.1 Å beneath the host's top). The furthest move is 3.58 Å. Bonds between its remaining atoms that are broken: 4 Si–Si. New ones: 8 Si–Si (2.27 to 2.73 Å). Its own record lists a doubt.", "r²SCAN": 3.5}, {"member": "Si(100)-(2×1), with one OH and one H on each dimer, and every OH on the same side of the row, after 2.5 exchanges per nm² of OH for Cl", "note": "In r²SCAN: The Ar is reflected, and keeps 1.11 eV (4.4% of its energy). Nothing else leaves within 533 fs. Once relaxed, atoms of the slab that have moved by over 1 Å: 1 H (it began 1.4 Å above the host's top). The furthest move is 6.43 Å. Bonds between its remaining atoms that are broken: 1 Si–Si and 1 Si–H. New ones: 2 Si–H (1.59 to 1.61 Å). Its own record lists a doubt.", "r²SCAN": 4.4}, {"member": "Si(100)-(2×1), with one Cl on each dimer atom, after 3.4 exchanges per nm² of Cl for F", "note": "In r²SCAN: The Ar is reflected, and keeps 0.93 eV (3.7% of its energy). Nothing else leaves within 493 fs. Once relaxed, atoms of the slab that have moved by over 1 Å: 1 F (it began 1.5 Å above the host's top). The furthest move is 8.00 Å. Bonds between its remaining atoms that are broken: 1 Si–F and 1 Si–Si. New ones: 2 Si–F (1.75 to 1.76 Å).", "r²SCAN": 3.7}, {"member": "Si(100)-(2×1), with one H on each dimer atom, after 3.4 exchanges per nm² of H for Cl", "note": "In r²SCAN: The Ar is reflected, and keeps 0.73 eV (2.9% of its energy). Nothing else leaves within 568 fs. Once relaxed, atoms of the slab that have moved by over 1 Å: 1 H (it began 1.4 Å above the host's top). The furthest move is 7.43 Å. Bonds between its remaining atoms that are broken: 1 Si–H and 1 Si–Si. New ones: 2 Si–H (1.57 to 1.59 Å). Its own record lists a doubt.", "r²SCAN": 2.9}, {"member": "Si(100)-(2×1), with one OH and one H on each dimer, and every OH on the same side of the row, after 3.4 exchanges per nm² of OH for F", "note": "In r²SCAN: The Ar is reflected, and keeps 1.13 eV (4.5% of its energy). Nothing else leaves within 487 fs. Once relaxed, atoms of the slab that have moved by over 1 Å: 3 Si and 1 H (the deepest began 2.7 Å beneath the host's top), of which 1 took a like atom's place. The furthest move is 6.37 Å. Bonds between its remaining atoms that are broken: 6 Si–Si and 1 Si–H. New ones: 7 Si–Si and 1 Si–H (1.71 to 2.53 Å). Its own record lists a doubt.", "r²SCAN": 4.5}, {"member": "Si(100)-(2×1), with one H on each dimer atom, after adding 5.1 HCl per nm²", "note": "In r²SCAN: The Ar is reflected, and keeps 1.84 eV (7.4% of its energy). Knocked off the top: SiCl₂. Once relaxed, atoms of the slab that have moved by over 1 Å: 3 Si, 2 Cl and 6 H (the deepest began 3.5 Å beneath the host's top). The furthest move is 2.88 Å. Bonds between its remaining atoms that are broken: 2 Si–Si and 1 Si–H. New ones: 2 Si–H, 1 Si–Si and 1 Si–Cl (1.50 to 2.36 Å).", "r²SCAN": 7.4}, {"member": "Si(100)-(2×1), with one H on each dimer atom, after adding 5.1 HF per nm²", "note": "In r²SCAN: The Ar is reflected, and keeps 0.35 eV (1.4% of its energy). Nothing else leaves within 406 fs. Once relaxed, atoms of the slab that have moved by over 1 Å: 2 Si, 2 F and 9 H (the deepest began 2.2 Å beneath the host's top), of which 3 took a like atom's place (2 with no change of bonds, as when a group turns). The furthest move is 4.04 Å. Bonds between its remaining atoms that are broken: 5 Si–Si and 2 Si–H. New ones: 4 Si–Si and 2 Si–H (1.49 to 2.34 Å). Its own record lists a doubt.", "r²SCAN": 1.4}, {"member": "Si(100)-(2×1), with one Cl on each dimer atom, after 6.8 exchanges per nm² of Cl for F", "note": "In r²SCAN: The Ar is reflected, and keeps 0.75 eV (3.0% of its energy). Nothing else leaves within 389 fs. Once relaxed, atoms of the slab that have moved by over 1 Å: 1 F (it began 1.5 Å above the host's top). The furthest move is 7.47 Å. Bonds between its remaining atoms that are broken: 1 Si–F and 1 Si–Si. New ones: 2 Si–F (1.76 to 1.77 Å).", "r²SCAN": 3.0}, {"member": "Si(100)-(2×1), with one H on each dimer atom, after 6.8 exchanges per nm² of H for F", "note": "In r²SCAN: The Ar is reflected, and keeps 0.75 eV (3.0% of its energy). Nothing else leaves within 388 fs. Once relaxed, atoms of the slab that have moved by over 1 Å: 1 F (it began 1.5 Å above the host's top). The furthest move is 7.34 Å. Bonds between its remaining atoms that are broken: 1 Si–F and 1 Si–Si. New ones: 2 Si–F (1.77 Å).", "r²SCAN": 3.0}, {"member": "bare Si(100), with buckled dimers (p(2×2)), after adding 8.5 F per nm²", "note": "In r²SCAN: The Ar is reflected, and keeps 0.27 eV (1.1% of its energy). Nothing else leaves within 539 fs. Once relaxed, atoms of the slab that have moved by over 1 Å: 2 F (the deepest began 0.5 Å above the host's top), of which 1 took a like atom's place (1 with no change of bonds, as when a group turns). The furthest move is 7.03 Å. Bonds between its remaining atoms that are broken: 1 Si–F and 1 Si–Si. New ones: 2 Si–F (1.76 Å).", "r²SCAN": 1.1}, {"member": "bare Si(100), with buckled dimers (p(2×2)), after adding 10.2 Cl per nm²", "note": "In r²SCAN: The Ar is reflected, and keeps 1.42 eV (5.7% of its energy). Knocked off the top: SiCl₂. Once relaxed, atoms of the slab that have moved by over 1 Å: 1 Cl (it began 0.6 Å above the host's top). The furthest move is 1.93 Å. Bonds between its remaining atoms that are broken: none. New ones: 1 Si–Cl (2.05 Å).", "r²SCAN": 5.7}, {"member": "bare Si(100), with buckled dimers (p(2×2)), after adding 13.5 Cl per nm²", "note": "In r²SCAN: The Ar is reflected, and keeps 2.67 eV (10.7% of its energy). Knocked off the top: SiCl₂. Once relaxed, atoms of the slab that have moved by over 1 Å: 1 Si and 7 Cl (the deepest began 2.9 Å beneath the host's top), of which 2 took a like atom's place (1 with no change of bonds, as when a group turns). The furthest move is 3.80 Å. Bonds between its remaining atoms that are broken: 1 Si–Si and 1 Si–Cl. New ones: 2 Si–Cl (2.05 to 2.06 Å). Still in the cell, but no longer within a bond's length of the slab: SiCl₂. Its own record lists a doubt.", "r²SCAN": 10.7, "PBEsol": 9.4, "RPBE": 12.8}, {"member": "bare Si(100), with buckled dimers (p(2×2)), after adding 13.5 F per nm²", "note": "In r²SCAN: The Ar is reflected, and keeps 2.20 eV (8.8% of its energy). Knocked off the top: SiF₂. Once relaxed, atoms of the slab that have moved by over 1 Å: 3 F (the deepest began 0.5 Å beneath the host's top). The furthest move is 1.97 Å. Bonds between its remaining atoms that are broken: none. New ones: 1 Si–Si (2.30 Å).", "r²SCAN": 8.8}, {"member": "bare Si(100), with buckled dimers (p(2×2)), after adding 16.9 F per nm²", "note": "In r²SCAN: The Ar is reflected, and keeps 0.89 eV (3.6% of its energy). Knocked off the top: SiF₂. Once relaxed, atoms of the slab that have moved by over 1 Å: 4 F (the deepest began 0.5 Å beneath the host's top). The furthest move is 3.16 Å. Bonds between its remaining atoms that are broken: 1 Si–Si. New ones: 2 Si–F (1.70 to 1.94 Å). Its own record lists a doubt.", "r²SCAN": 3.6}]}, {"quantity": "the projectile's greatest depth beneath the top layer of Si atoms, in Å", "methods_and_checks": ["Each value is from one trajectory of a neutral atom into a slab at rest, by Born–Oppenheimer dynamics in VASP in the functional that is named. It hasn't been checked against measurements. That layer's height is the one above which the slab at rest has about one such atom per 30 Å²."], "members": [{"member": "Si(100)-(2×1), with one Br on each dimer atom", "note": "Its highest Si, which is bonded to 3 Si and 1 Br, lies 0.0 Å above that layer, and its highest atom of any kind 2.1 Å.", "r²SCAN": -3.12}, {"member": "Si(100)-(2×1), with one Cl on each dimer atom", "note": "Its highest Si, which is bonded to 3 Si and 1 Cl, lies 0.0 Å above that layer, and its highest atom of any kind 1.9 Å. Its own record lists a doubt.", "r²SCAN": -1.89}, {"member": "Si(100)-(2×1), with one F on each dimer atom", "note": "Its highest Si, which is bonded to 3 Si and 1 F, lies 0.0 Å above that layer, and its highest atom of any kind 1.5 Å.", "r²SCAN": -0.92}, {"member": "Si(100)-(2×1), with one H on each dimer atom", "note": "Its highest Si, which is bonded to 3 Si and 1 H, lies 0.0 Å above that layer, and its highest atom of any kind 1.4 Å. Its own record lists a doubt.", "r²SCAN": -0.67}, {"member": "Si(100)-(2×1), with one NH₂ and one H on each dimer, and every NH₂ on the same side of the row", "note": "Its highest Si, which is bonded to 3 Si and 1 N, lies 0.0 Å above that layer, and its highest atom of any kind 2.3 Å. Its own record lists a doubt.", "r²SCAN": -0.82}, {"member": "Si(100)-(2×1), with one OH and one H on each dimer, and every OH on the same side of the row", "note": "Its highest Si, which is bonded to 3 Si and 1 O, lies 0.0 Å above that layer, and its highest atom of any kind 2.0 Å. Its own record lists a doubt.", "r²SCAN": -0.92}, {"member": "bare Si(100), with buckled dimers (p(2×2))", "note": "Its highest Si, which is bonded to 3 Si, lies 0.0 Å above that layer, and its highest atom of any kind 0.0 Å. Its own record lists a doubt.", "r²SCAN": 0.12}, {"member": "Si(100)-(2×1), with one OH and one H on each dimer, and every OH on the same side of the row, after 2.5 exchanges per nm² of OH for Cl", "note": "Its highest Si, which is bonded to 3 Si and 1 O, lies 0.0 Å above that layer, and its highest atom of any kind 2.1 Å. Its own record lists a doubt.", "r²SCAN": -0.59}, {"member": "Si(100)-(2×1), with one Cl on each dimer atom, after 3.4 exchanges per nm² of Cl for F", "note": "Its highest Si, which is bonded to 3 Si and 1 F, lies 0.0 Å above that layer, and its highest atom of any kind 1.9 Å.", "r²SCAN": -0.8}, {"member": "Si(100)-(2×1), with one H on each dimer atom, after 3.4 exchanges per nm² of H for Cl", "note": "Its highest Si, which is bonded to 3 Si and 1 H, lies 0.0 Å above that layer, and its highest atom of any kind 1.9 Å. Its own record lists a doubt.", "r²SCAN": -0.67}, {"member": "Si(100)-(2×1), with one OH and one H on each dimer, and every OH on the same side of the row, after 3.4 exchanges per nm² of OH for F", "note": "Its highest Si, which is bonded to 3 Si and 1 H, lies 0.0 Å above that layer, and its highest atom of any kind 1.5 Å. Its own record lists a doubt.", "r²SCAN": -0.65}, {"member": "Si(100)-(2×1), with one H on each dimer atom, after adding 5.1 HCl per nm²", "note": "Its highest Si, which is bonded to 1 Si and 3 Cl, lies 2.1 Å above that layer, and its highest atom of any kind 3.2 Å.", "r²SCAN": -3.46}, {"member": "Si(100)-(2×1), with one H on each dimer atom, after adding 5.1 HF per nm²", "note": "Its highest Si, which is bonded to 1 Si and 3 H, lies 1.5 Å above that layer, and its highest atom of any kind 2.5 Å. Its own record lists a doubt.", "r²SCAN": -1.84}, {"member": "Si(100)-(2×1), with one Cl on each dimer atom, after 6.8 exchanges per nm² of Cl for F", "note": "Its highest Si, which is bonded to 3 Si and 1 F, lies 0.0 Å above that layer, and its highest atom of any kind 1.5 Å.", "r²SCAN": -0.94}, {"member": "Si(100)-(2×1), with one H on each dimer atom, after 6.8 exchanges per nm² of H for F", "note": "Its highest Si, which is bonded to 3 Si and 1 F, lies 0.0 Å above that layer, and its highest atom of any kind 1.5 Å.", "r²SCAN": -0.94}, {"member": "bare Si(100), with buckled dimers (p(2×2)), after adding 8.5 F per nm²", "note": "Its highest Si, which is bonded to 2 Si and 2 F, lies 0.1 Å above that layer, and its highest atom of any kind 1.5 Å.", "r²SCAN": -1.36}, {"member": "bare Si(100), with buckled dimers (p(2×2)), after adding 10.2 Cl per nm²", "note": "Its highest Si, which is bonded to 1 Si and 3 Cl, lies 2.8 Å above that layer, and its highest atom of any kind 3.8 Å.", "r²SCAN": -4.13}, {"member": "bare Si(100), with buckled dimers (p(2×2)), after adding 13.5 Cl per nm²", "note": "Its highest Si, which is bonded to 1 Si and 3 Cl, lies 3.4 Å above that layer, and its highest atom of any kind 5.3 Å. Its own record lists a doubt.", "r²SCAN": -4.69, "PBEsol": -4.54, "RPBE": -4.94}, {"member": "bare Si(100), with buckled dimers (p(2×2)), after adding 13.5 F per nm²", "note": "Its highest Si, which is bonded to 2 Si and 2 F, lies 0.2 Å above that layer, and its highest atom of any kind 1.2 Å.", "r²SCAN": -1.55}, {"member": "bare Si(100), with buckled dimers (p(2×2)), after adding 16.9 F per nm²", "note": "Its highest Si, which is bonded to 1 Si and 3 F, lies 0.6 Å above that layer, and its highest atom of any kind 1.2 Å. Its own record lists a doubt.", "r²SCAN": -1.92}]}, {"quantity": "the greatest kinetic energy of any of the slab's atoms, in eV", "methods_and_checks": ["Each value is from one trajectory of a neutral atom into a slab at rest, by Born–Oppenheimer dynamics in VASP in the functional that is named. It hasn't been checked against measurements."], "members": [{"member": "Si(100)-(2×1), with one Br on each dimer atom", "r²SCAN": 13.14}, {"member": "Si(100)-(2×1), with one Cl on each dimer atom", "note": "Its own record lists a doubt.", "r²SCAN": 14.95}, {"member": "Si(100)-(2×1), with one F on each dimer atom", "r²SCAN": 14.49}, {"member": "Si(100)-(2×1), with one H on each dimer atom", "note": "Its own record lists a doubt.", "r²SCAN": 14.38}, {"member": "Si(100)-(2×1), with one NH₂ and one H on each dimer, and every NH₂ on the same side of the row", "note": "Its own record lists a doubt.", "r²SCAN": 11.97}, {"member": "Si(100)-(2×1), with one OH and one H on each dimer, and every OH on the same side of the row", "note": "Its own record lists a doubt.", "r²SCAN": 11.64}, {"member": "bare Si(100), with buckled dimers (p(2×2))", "note": "Its own record lists a doubt.", "r²SCAN": 19.01}, {"member": "Si(100)-(2×1), with one OH and one H on each dimer, and every OH on the same side of the row, after 2.5 exchanges per nm² of OH for Cl", "note": "Its own record lists a doubt.", "r²SCAN": 14.49}, {"member": "Si(100)-(2×1), with one Cl on each dimer atom, after 3.4 exchanges per nm² of Cl for F", "r²SCAN": 14.55}, {"member": "Si(100)-(2×1), with one H on each dimer atom, after 3.4 exchanges per nm² of H for Cl", "note": "Its own record lists a doubt.", "r²SCAN": 14.46}, {"member": "Si(100)-(2×1), with one OH and one H on each dimer, and every OH on the same side of the row, after 3.4 exchanges per nm² of OH for F", "note": "Its own record lists a doubt.", "r²SCAN": 14.45}, {"member": "Si(100)-(2×1), with one H on each dimer atom, after adding 5.1 HCl per nm²", "r²SCAN": 4.8}, {"member": "Si(100)-(2×1), with one H on each dimer atom, after adding 5.1 HF per nm²", "note": "Its own record lists a doubt.", "r²SCAN": 13.04}, {"member": "Si(100)-(2×1), with one Cl on each dimer atom, after 6.8 exchanges per nm² of Cl for F", "r²SCAN": 14.49}, {"member": "Si(100)-(2×1), with one H on each dimer atom, after 6.8 exchanges per nm² of H for F", "r²SCAN": 14.47}, {"member": "bare Si(100), with buckled dimers (p(2×2)), after adding 8.5 F per nm²", "r²SCAN": 13.19}, {"member": "bare Si(100), with buckled dimers (p(2×2)), after adding 10.2 Cl per nm²", "r²SCAN": 5.01}, {"member": "bare Si(100), with buckled dimers (p(2×2)), after adding 13.5 Cl per nm²", "note": "Its own record lists a doubt.", "r²SCAN": 12.92, "PBEsol": 13.15, "RPBE": 13.17}, {"member": "bare Si(100), with buckled dimers (p(2×2)), after adding 13.5 F per nm²", "r²SCAN": 7.42}, {"member": "bare Si(100), with buckled dimers (p(2×2)), after adding 16.9 F per nm²", "note": "Its own record lists a doubt.", "r²SCAN": 5.46}]}, {"quantity": "the potential energy at the step with the greatest force on the projectile, in eV", "methods_and_checks": ["Single points in VASP on structures from one r²SCAN trajectory for each member, counted from the slab at rest and the projectile far away. All the methods share those structures, and what an impact leaves is partly chance, so their agreement doesn't make a jump between members a trend. No such energy has been checked against a measurement."], "members": [{"member": "Si(100)-(2×1), with one Br on each dimer atom", "r²SCAN": 14.56, "r²SCAN+rVV10": 14.43, "PBEsol": 13.66, "RPBE": 14.67}, {"member": "Si(100)-(2×1), with one Cl on each dimer atom", "note": "Its own record lists a doubt.", "r²SCAN": 10.74, "r²SCAN+rVV10": 10.63, "PBEsol": 10.01, "RPBE": 10.84}, {"member": "Si(100)-(2×1), with one F on each dimer atom", "r²SCAN": 8.53, "r²SCAN+rVV10": 8.43, "PBEsol": 8.12, "RPBE": 8.89, "HSE06": 8.52}, {"member": "Si(100)-(2×1), with one H on each dimer atom", "note": "Its own record lists a doubt.", "r²SCAN": 11.62, "r²SCAN+rVV10": 11.45, "PBEsol": 10.87, "RPBE": 12.01, "HSE06": 11.69}, {"member": "Si(100)-(2×1), with one NH₂ and one H on each dimer, and every NH₂ on the same side of the row", "note": "Its own record lists a doubt.", "r²SCAN": 7.77, "r²SCAN+rVV10": 7.66, "PBEsol": 7.23, "RPBE": 7.99}, {"member": "Si(100)-(2×1), with one OH and one H on each dimer, and every OH on the same side of the row", "note": "Its own record lists a doubt.", "r²SCAN": 7.13, "r²SCAN+rVV10": 7.03, "PBEsol": 6.69, "RPBE": 7.41}, {"member": "bare Si(100), with buckled dimers (p(2×2))", "note": "Its own record lists a doubt.", "r²SCAN": 9.76, "r²SCAN+rVV10": 9.63, "PBEsol": 9.28, "RPBE": 10.27}, {"member": "Si(100)-(2×1), with one OH and one H on each dimer, and every OH on the same side of the row, after 2.5 exchanges per nm² of OH for Cl", "note": "Its own record lists a doubt.", "r²SCAN": 11.26, "r²SCAN+rVV10": 11.09, "PBEsol": 10.51, "RPBE": 11.65}, {"member": "Si(100)-(2×1), with one Cl on each dimer atom, after 3.4 exchanges per nm² of Cl for F", "r²SCAN": 8.72, "r²SCAN+rVV10": 8.6, "PBEsol": 8.3, "RPBE": 9.14}, {"member": "Si(100)-(2×1), with one H on each dimer atom, after 3.4 exchanges per nm² of H for Cl", "note": "Its own record lists a doubt.", "r²SCAN": 11.61, "r²SCAN+rVV10": 11.44, "PBEsol": 10.87, "RPBE": 12.02}, {"member": "Si(100)-(2×1), with one OH and one H on each dimer, and every OH on the same side of the row, after 3.4 exchanges per nm² of OH for F", "note": "Its own record lists a doubt.", "r²SCAN": 11.43, "r²SCAN+rVV10": 11.26, "PBEsol": 10.67, "RPBE": 11.8}, {"member": "Si(100)-(2×1), with one H on each dimer atom, after adding 5.1 HCl per nm²", "r²SCAN": 13.26, "r²SCAN+rVV10": 13.13, "PBEsol": 12.44, "RPBE": 13.7}, {"member": "Si(100)-(2×1), with one H on each dimer atom, after adding 5.1 HF per nm²", "note": "Its own record lists a doubt.", "r²SCAN": 11.88, "r²SCAN+rVV10": 11.77, "PBEsol": 11.29, "RPBE": 12.32}, {"member": "Si(100)-(2×1), with one Cl on each dimer atom, after 6.8 exchanges per nm² of Cl for F", "r²SCAN": 8.44, "r²SCAN+rVV10": 8.33, "PBEsol": 8.01, "RPBE": 8.77}, {"member": "Si(100)-(2×1), with one H on each dimer atom, after 6.8 exchanges per nm² of H for F", "r²SCAN": 8.52, "r²SCAN+rVV10": 8.41, "PBEsol": 8.11, "RPBE": 8.89}, {"member": "bare Si(100), with buckled dimers (p(2×2)), after adding 8.5 F per nm²", "r²SCAN": 7.52, "r²SCAN+rVV10": 7.41, "PBEsol": 7.11, "RPBE": 7.86}, {"member": "bare Si(100), with buckled dimers (p(2×2)), after adding 10.2 Cl per nm²", "r²SCAN": 15.33, "r²SCAN+rVV10": 15.19, "PBEsol": 14.39, "RPBE": 15.73}, {"member": "bare Si(100), with buckled dimers (p(2×2)), after adding 13.5 Cl per nm²", "note": "Its own record lists a doubt.", "r²SCAN": 10.09, "r²SCAN+rVV10": 10.01, "PBEsol": 9.39, "RPBE": 10.13}, {"member": "bare Si(100), with buckled dimers (p(2×2)), after adding 13.5 F per nm²", "r²SCAN": 12.99, "r²SCAN+rVV10": 12.84, "PBEsol": 12.35, "RPBE": 13.52}, {"member": "bare Si(100), with buckled dimers (p(2×2)), after adding 16.9 F per nm²", "note": "Its own record lists a doubt.", "r²SCAN": 14.22, "r²SCAN+rVV10": 14.07, "PBEsol": 13.49, "RPBE": 14.76}], "agreement": {"margin": 0.2, "all methods": {"on_each_member's_sign": {"agree": 20, "disagree": 0}, "on_each_pair's_order": {"agree": 177, "disagree": 0, "too_close_to_tell": 13}}, "r²SCAN+rVV10 against r²SCAN": {"on_each_member's_sign": {"agree": 20, "disagree": 0}, "on_each_pair's_order": {"agree": 181, "disagree": 0, "too_close_to_tell": 9}, "mean_difference": -0.128, "mean_absolute_difference_as_percent_of_the_mean_size": 1.2, "mean_absolute_difference_in_changes_between_members_as_percent_of_their_mean_size": 1.1}, "PBEsol against r²SCAN": {"on_each_member's_sign": {"agree": 20, "disagree": 0}, "on_each_pair's_order": {"agree": 177, "disagree": 0, "too_close_to_tell": 13}, "mean_difference": -0.629, "mean_absolute_difference_as_percent_of_the_mean_size": 5.8, "mean_absolute_difference_in_changes_between_members_as_percent_of_their_mean_size": 7.0}, "RPBE against r²SCAN": {"on_each_member's_sign": {"agree": 20, "disagree": 0}, "on_each_pair's_order": {"agree": 177, "disagree": 0, "too_close_to_tell": 13}, "mean_difference": 0.35, "mean_absolute_difference_as_percent_of_the_mean_size": 3.2, "mean_absolute_difference_in_changes_between_members_as_percent_of_their_mean_size": 5.3}, "HSE06 against r²SCAN": {"on_each_member's_sign": {"agree": 2, "disagree": 0}, "on_each_pair's_order": {"agree": 1, "disagree": 0}, "mean_difference": 0.03, "mean_absolute_difference_as_percent_of_the_mean_size": 0.4, "mean_absolute_difference_in_changes_between_members_as_percent_of_their_mean_size": 2.6}}}, {"quantity": "the lasting energy of the relaxed slab and of all that left it, in eV", "methods_and_checks": ["Single points in VASP on structures from one r²SCAN trajectory for each member, counted from the slab at rest and the projectile far away. All the methods share those structures, and what an impact leaves is partly chance, so their agreement doesn't make a jump between members a trend. No such energy has been checked against a measurement. The periodic cells are small, which can change what leaves and the damage. Such cells were tested against much larger ones with Ar, on a learned potential. Where either cell lost an atom off its top, both lost as many in about 70%. The counts of broken bonds differed by 28% of their mean. Bonds are judged by distance."], "members": [{"member": "Si(100)-(2×1), with one Br on each dimer atom", "note": "One k-point couples the damage to its periodic images, so each method's value includes +0.25 eV, by which a shifted 2×2 mesh changes r²SCAN's on the same structures.", "r²SCAN": 4.17, "r²SCAN+rVV10": 4.04, "PBEsol": 3.49, "RPBE": 4.15}, {"member": "Si(100)-(2×1), with one Cl on each dimer atom", "note": "One k-point couples the damage to its periodic images, so each method's value includes +0.02 eV, by which a shifted 2×2 mesh changes r²SCAN's on the same structures. Its own record lists a doubt.", "r²SCAN": 0.02, "r²SCAN+rVV10": 0.01, "PBEsol": 0.0, "RPBE": 0.11}, {"member": "Si(100)-(2×1), with one F on each dimer atom", "note": "One k-point couples the damage to its periodic images, so each method's value includes +0.17 eV, by which a shifted 2×2 mesh changes r²SCAN's on the same structures.", "r²SCAN": 3.3, "r²SCAN+rVV10": 3.26, "PBEsol": 2.97, "RPBE": 3.2}, {"member": "Si(100)-(2×1), with one H on each dimer atom", "note": "One k-point couples the damage to its periodic images, so each method's value includes +0.20 eV, by which a shifted 2×2 mesh changes r²SCAN's on the same structures. Its own record lists a doubt.", "r²SCAN": 3.81, "r²SCAN+rVV10": 3.76, "PBEsol": 3.33, "RPBE": 3.62}, {"member": "Si(100)-(2×1), with one NH₂ and one H on each dimer, and every NH₂ on the same side of the row", "note": "The impact reaches the slab's back, so the slab wasn't relaxed. Its own record lists a doubt."}, {"member": "Si(100)-(2×1), with one OH and one H on each dimer, and every OH on the same side of the row", "note": "One k-point couples the damage to its periodic images, so each method's value includes +0.18 eV, by which a shifted 2×2 mesh changes r²SCAN's on the same structures. Its own record lists a doubt.", "r²SCAN": 3.38, "r²SCAN+rVV10": 3.33, "PBEsol": 3.15, "RPBE": 3.58}, {"member": "bare Si(100), with buckled dimers (p(2×2))", "note": "One k-point couples the damage to its periodic images, so each method's value includes +0.86 eV, by which a shifted 2×2 mesh changes r²SCAN's on the same structures. Its own record lists a doubt.", "r²SCAN": 4.21, "r²SCAN+rVV10": 4.09, "PBEsol": 2.67, "RPBE": 3.72}, {"member": "Si(100)-(2×1), with one OH and one H on each dimer, and every OH on the same side of the row, after 2.5 exchanges per nm² of OH for Cl", "note": "One k-point couples the damage to its periodic images, so each method's value includes +0.02 eV, by which a shifted 2×2 mesh changes r²SCAN's on the same structures. Its own record lists a doubt.", "r²SCAN": 2.62, "r²SCAN+rVV10": 2.59, "PBEsol": 2.34, "RPBE": 2.55}, {"member": "Si(100)-(2×1), with one Cl on each dimer atom, after 3.4 exchanges per nm² of Cl for F", "note": "One k-point couples the damage to its periodic images, so each method's value includes +0.18 eV, by which a shifted 2×2 mesh changes r²SCAN's on the same structures.", "r²SCAN": 3.32, "r²SCAN+rVV10": 3.27, "PBEsol": 3.01, "RPBE": 3.34}, {"member": "Si(100)-(2×1), with one H on each dimer atom, after 3.4 exchanges per nm² of H for Cl", "note": "One k-point couples the damage to its periodic images, so each method's value includes +0.01 eV, by which a shifted 2×2 mesh changes r²SCAN's on the same structures. Its own record lists a doubt.", "r²SCAN": 2.73, "r²SCAN+rVV10": 2.71, "PBEsol": 2.43, "RPBE": 2.62}, {"member": "Si(100)-(2×1), with one OH and one H on each dimer, and every OH on the same side of the row, after 3.4 exchanges per nm² of OH for F", "note": "One k-point couples the damage to its periodic images, so each method's value includes +0.34 eV, by which a shifted 2×2 mesh changes r²SCAN's on the same structures. Its own record lists a doubt.", "r²SCAN": 4.9, "r²SCAN+rVV10": 4.85, "PBEsol": 4.08, "RPBE": 4.54}, {"member": "Si(100)-(2×1), with one H on each dimer atom, after adding 5.1 HCl per nm²", "note": "One k-point couples the damage to its periodic images, so each method's value includes +0.22 eV, by which a shifted 2×2 mesh changes r²SCAN's on the same structures.", "r²SCAN": 5.56, "r²SCAN+rVV10": 5.82, "PBEsol": 4.97, "RPBE": 4.66}, {"member": "Si(100)-(2×1), with one H on each dimer atom, after adding 5.1 HF per nm²", "note": "One k-point couples the damage to its periodic images, so each method's value includes +0.10 eV, by which a shifted 2×2 mesh changes r²SCAN's on the same structures. Its own record lists a doubt.", "r²SCAN": 2.56, "r²SCAN+rVV10": 2.49, "PBEsol": 2.61, "RPBE": 2.96}, {"member": "Si(100)-(2×1), with one Cl on each dimer atom, after 6.8 exchanges per nm² of Cl for F", "note": "One k-point couples the damage to its periodic images, so each method's value includes +0.18 eV, by which a shifted 2×2 mesh changes r²SCAN's on the same structures.", "r²SCAN": 3.25, "r²SCAN+rVV10": 3.21, "PBEsol": 2.93, "RPBE": 3.24}, {"member": "Si(100)-(2×1), with one H on each dimer atom, after 6.8 exchanges per nm² of H for F", "note": "One k-point couples the damage to its periodic images, so each method's value includes +0.18 eV, by which a shifted 2×2 mesh changes r²SCAN's on the same structures.", "r²SCAN": 3.26, "r²SCAN+rVV10": 3.21, "PBEsol": 2.93, "RPBE": 3.23}, {"member": "bare Si(100), with buckled dimers (p(2×2)), after adding 8.5 F per nm²", "note": "One k-point couples the damage to its periodic images, so each method's value includes +0.21 eV, by which a shifted 2×2 mesh changes r²SCAN's on the same structures.", "r²SCAN": 3.56, "r²SCAN+rVV10": 3.55, "PBEsol": 3.14, "RPBE": 3.26}, {"member": "bare Si(100), with buckled dimers (p(2×2)), after adding 10.2 Cl per nm²", "note": "One k-point couples the damage to its periodic images, so each method's value includes +0.02 eV, by which a shifted 2×2 mesh changes r²SCAN's on the same structures.", "r²SCAN": 1.65, "r²SCAN+rVV10": 1.93, "PBEsol": 1.55, "RPBE": 1.02}, {"member": "bare Si(100), with buckled dimers (p(2×2)), after adding 13.5 Cl per nm²", "note": "One k-point couples the damage to its periodic images, so each method's value includes -0.04 eV, by which a shifted 2×2 mesh changes r²SCAN's on the same structures. Its own record lists a doubt.", "r²SCAN": 4.09, "r²SCAN+rVV10": 4.51, "PBEsol": 4.08, "RPBE": 2.92}, {"member": "bare Si(100), with buckled dimers (p(2×2)), after adding 13.5 F per nm²", "note": "One k-point couples the damage to its periodic images, so each method's value includes +0.01 eV, by which a shifted 2×2 mesh changes r²SCAN's on the same structures.", "r²SCAN": 2.05, "r²SCAN+rVV10": 2.35, "PBEsol": 1.91, "RPBE": 1.14}, {"member": "bare Si(100), with buckled dimers (p(2×2)), after adding 16.9 F per nm²", "note": "One k-point couples the damage to its periodic images, so each method's value includes +0.17 eV, by which a shifted 2×2 mesh changes r²SCAN's on the same structures. Its own record lists a doubt.", "r²SCAN": 4.37, "r²SCAN+rVV10": 4.65, "PBEsol": 4.05, "RPBE": 3.39}], "agreement": {"margin": 0.3, "all methods": {"on_each_member's_sign": {"agree": 18, "disagree": 0, "too_close_to_tell": 1}, "on_each_pair's_order": {"agree": 108, "disagree": 14, "too_close_to_tell": 49}}, "r²SCAN+rVV10 against r²SCAN": {"on_each_member's_sign": {"agree": 18, "disagree": 0, "too_close_to_tell": 1}, "on_each_pair's_order": {"agree": 142, "disagree": 0, "too_close_to_tell": 29}, "mean_difference": 0.0432, "mean_absolute_difference_as_percent_of_the_mean_size": 3.6, "mean_absolute_difference_in_changes_between_members_as_percent_of_their_mean_size": 12.5}, "PBEsol against r²SCAN": {"on_each_member's_sign": {"agree": 18, "disagree": 0, "too_close_to_tell": 1}, "on_each_pair's_order": {"agree": 132, "disagree": 4, "too_close_to_tell": 35}, "mean_difference": -0.377, "mean_absolute_difference_as_percent_of_the_mean_size": 11.6, "mean_absolute_difference_in_changes_between_members_as_percent_of_their_mean_size": 26.4}, "RPBE against r²SCAN": {"on_each_member's_sign": {"agree": 18, "disagree": 0, "too_close_to_tell": 1}, "on_each_pair's_order": {"agree": 120, "disagree": 5, "too_close_to_tell": 46}, "mean_difference": -0.293, "mean_absolute_difference_as_percent_of_the_mean_size": 11.1, "mean_absolute_difference_in_changes_between_members_as_percent_of_their_mean_size": 36.2}}}]}